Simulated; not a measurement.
{"formula": "Fr3ZnBr5", "space_group": "I4/mcm", "property": "Bader charges", "method": {"name": "r²SCAN+rVV10, with Bader's analysis of the density", "program": "our DFT code", "known_error": "In our tests on over 100 crystals, our DFT code's and VASP's mean charges of an element differed by 0.01 e in the median, and by about 0.3 e at most, in perchlorates, where our DFT code's match a calculation with all the electrons."}, "notes": ["Sites are numbered by element in the order of the structure's list, and are given only where an element's atoms differ by 0.05 e or more.", "A Bader charge is not an oxidation state: in a salt it's usually smaller, and in an alloy it also counts how the atoms share the space.", "Our own script averages the atoms' charges, and gives any maximum of the density on a bond between two like atoms of a non-metal or metalloid to those atoms.", "The values leave out spin–orbit coupling.", "The remaining notes are on the crystal's structure and ground state.", "Nearly all the compounds of Fr from which the hull is built are copies of like elements' compounds, so a missing competing phase is likelier than usual.", "The gap of a halide in r²SCAN+rVV10 is typically 25 to 35% too narrow, by our tests.", "With spin–orbit coupling a gap in r²SCAN+rVV10 is usually too narrow, so it needn't be nearer the real one than the gap without."], "values": {"mean_charges_e": {"Fr": 0.85, "Zn": 1.01, "Br": -0.71}, "charges_of_unlike_sites_e": {"Br1": -0.84, "Br2": -0.68}, "mean_basin_volumes_Å3": {"Fr": 43.5, "Zn": 13.5, "Br": 42.2}}, "structure": {"cell": {"a": 9.669, "c": 15.2}, "sites": [["Fr", "4a", 0, 0, 0.25], ["Fr", "8h", 0.1587, 0.6587, 0], ["Zn", "4b", 0, 0.5, 0.25], ["Br", "4c", 0, 0, 0], ["Br", "16l", 0.1434, 0.6434, 0.3416]], "relaxed_in": "r²SCAN+rVV10", "starting_structure": "a guess, made by putting other elements into another crystal's structure, with its cell estimated from like compounds, by learned potentials and a fit to DFT's volumes"}, "ground_state": {"method": "r²SCAN+rVV10", "program": "our DFT code", "energy_above_hull_meV_per_atom": 2, "magnetic_order": "none"}, "run_times": {"this_property": ["Our DFT code, r²SCAN+rVV10 single point with Bader charges (18 atoms, 75 k-points): 41 s on 16 vCPUs (Intel Xeon)."]}}